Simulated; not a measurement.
{"formula": "FrBiSe2", "space_group": "R-3m", "property": "band gap", "method": {"name": "HSE06, without phonons or spin–orbit coupling, but for the values that name the coupling", "program": "dft", "known_error": "In our tests on 56 compounds of Tl, Pb or Bi, HSE06 without spin–orbit coupling missed the measured gap by 0.5 eV on average, and was usually too wide."}, "notes": ["HSE06's band edges were sought on its k-mesh, at points where the ground state's bands lie at or near their edges, and where its own levels pointed to a narrower gap. So a place that symmetry doesn't fix is usually taken from those bands, and is only rough.", "The change that spin–orbit coupling makes to the gap is from HSE06 made self-consistent with it.", "In our tests on 16 gaps under 4 eV, HSE06 with the coupling was 0.2 eV narrower than measured on average, and it can be 1 eV narrower in an ionic crystal.", "Coordinates of k are in the reciprocal axes of the conventional cell.", "The remaining notes are on the crystal's structure and ground state.", "Rough estimates, from structures that learned potentials relaxed, put some other structures of this formula higher, and DFT didn't calculate them.", "Nearly all the compounds of Fr from which the hull is built are copies of like elements' compounds, so a missing competing phase is likelier than usual."], "structure": {"cell": {"a": 4.316, "c": 25.538}, "sites": [["Fr", "3a", 0, 0, 0], ["Bi", "3b", 0, 0, 0.5], ["Se", "6c", 0, 0, 0.2301]], "relaxed_in": "r²SCAN+rVV10", "starting_structure": "a guess, made by putting other elements into another crystal's structure, with its cell estimated from like compounds, by learned potentials and a fit to DFT's volumes"}, "values": {"band_gap_eV": 1.56, "gap_type": "indirect", "valence_top_at": "near k = (0.23, 0.23, 1.5)", "conduction_bottom_at": "zone-boundary point k = (0, 0, 1.5)", "least_direct_gap_eV": 1.94, "least_direct_gap_at": "zone-boundary point k = (0, 0, 1.5)", "band_gap_with_spin_orbit_eV": 1.05, "least_direct_gap_with_spin_orbit_eV": 1.34}, "ground_state": {"method": "r²SCAN+rVV10", "program": "dft", "energy_above_hull_meV_per_atom": 0, "band_gap_eV": 1.28, "band_gap_with_spin_orbit_eV": 0.82, "magnetic_order": "none"}, "run_times": {"this_property": ["HSE06 single point with band energies, 2 runs (4 atoms): 7 s (32 k-points, bands at 2 k-points) and 18 s (128 k-points, bands at 3 k-points) on 16 vCPUs (Intel Xeon).", "HSE06+SOC single point with band energies (4 atoms, 32 k-points, bands at 2 k-points): 2.0 min on 32 vCPUs (Intel Xeon).", "Together these used 72 vCPU-minutes."]}}